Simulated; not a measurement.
{"property": "ideal tensile strength", "host": "Pt2Si", "host_structure": "ThH2-type", "load": "tension along [1 0 0]", "series": ["Ideal strengths of ThH2-type Pt2Si", "The ideal strength of ThH2-type crystals in tension along [1 0 0]"], "definition": "The crystal is stretched along [1 0 0], which is z, with its atoms and the other five stresses relaxed. The x axis is along [0 1 0]. The ideal strength is the first peak of the true stress against the engineering strain, along a path that keeps the cell's periodicity and the symmetry that the load leaves. It is an upper bound for a crystal with no defects, and real ones usually fail far below it.", "method": "r²SCAN, PBEsol and RPBE each relaxed the crystal and followed its own path, in VASP 6.6.1 (a patched build), in a cell of 3 atoms with 3,375 k-points and Methfessel–Paxton smearing of 0.2 eV. All values are from plane waves to 600 eV and the PAW datasets Pt_sv_GW and Si. Stresses were corrected for the basis's Pulay stress. An optimiser of ours relaxed whatever the load's symmetry leaves free, until what was left should change the stress by about 1% or 0.02 GPa, though a point, even the peak, can be some 6% high where the crystal is about to give way. The highest point was then nudged, within that symmetry, and relaxed again more tightly. A fall of under 2% or 0.12 GPa isn't counted as a peak. The peak is the highest calculated point, so its strain can be off by half a step, and its stress can be about 2% low. The runs had no spin, and at the highest stress a start from parallel moments found no lower state. r²SCAN's path was tested near its highest stress, and further back if it was unstable there. The test took the phonons by finite displacements (Phonopy), at the 8 wavevectors of a supercell of 24 atoms with 216 k-points, and long waves in every direction from the elastic constants under that stress. It misses instabilities at other wavevectors, and any that has healed by that strain. Wavevectors are in the conventional cell's reciprocal vectors. There is no spin–orbit coupling, zero-point motion or temperature.", "known_errors": "On the cases calculated so far, the main method missed its check against published measurements, most of them taken from abstracts or at second hand: the limit in tension should be at least the strength of the best whiskers, nanowires and sheets, and was 2.4 times that at the median of 31 axes. But it was over 10% below in 5, mostly fcc metals along [1 1 0], whose measurements are themselves doubtful. Over all, the order was right in 84% of the pairs whose measurements differ by over 30%. In a sample of cases, a finer k-mesh with less smearing moved most peaks by under 1%, but several metals' by up to 7%. Where a curve pauses, the mesh can also decide whether that pause counts as the first peak, and so change the value severalfold. Single points in a second code, our DFT code, on the same structures gave most peak stresses within 2%, and all over 1 GPa within 6%. A metal's first slope is less certain than its peak. ", "peak_stress_GPa": {"r2SCAN": 14.2, "PBEsol": 13.4, "RPBE": 13.3}, "agreement": "The methods span 0.9 GPa, or 7% of their mean size.", "strain_at_the_peak_percent": {"r2SCAN": 9.7, "PBEsol": 8.8, "RPBE": 11.2}, "how_the_path_ends": {"r2SCAN": "The stress falls steeply or the crystal gives way between the peak and a strain of 10.0%.", "PBEsol": "The stress falls steeply or the crystal gives way between the peak and a strain of 9.1%. It then rises again, to at least 15.0 GPa at a strain of 12.5%.", "RPBE": "The stress falls steeply or the crystal gives way between the peak and a strain of 11.6%."}, "earlier_instability": "In r²SCAN no tested phonon or long wave is clearly unstable at a strain of 9.4%, where the stress is 98% of its highest.", "peak_stress_over_modulus_under_this_load_r2SCAN": 0.096, "unstrained_crystal": {"space_group": "I4/mmm (139)", "conventional_cell_to_which_the_indices_refer": {"r2SCAN": {"a_ang": 3.943, "c_ang": 5.959}, "PBEsol": {"a_ang": 3.93, "c_ang": 5.944}, "RPBE": {"a_ang": 3.989, "c_ang": 6.048}}, "modulus_under_this_load_from_the_elastic_constants_r2SCAN_GPa": 147, "the_same_from_a_parabola_through_the_path's_first_three_points_r2SCAN_GPa": 153, "structure_r2SCAN": {"cell_ang": [[1.972, 2.979, -1.972], [-1.972, 2.979, 1.972], [1.972, -2.979, 1.972]], "atoms_ang": ["Pt 1.972 1.490 0.000", "Pt 0.000 1.490 1.972", "Si 0.000 0.000 0.000"]}}, "path_r2SCAN": {"columns": ["strain_percent", "stress_GPa", "energy_meV_per_atom", "volume_change_percent", "strain_along_x_percent", "strain_along_y_percent", "the_Pt–Si_bond_that_stretches_most_ang"], "rows": ["0.0 | 0.0 | 0.0 | 0.0 | 0.0 | 0.0 | 2.471", "1.0 | 1.55 | 0.7 | 0.2 | -0.6 | -0.3 | 2.481", "2.5 | 3.94 | 4.6 | 0.5 | -1.4 | -0.5 | 2.499", "5.0 | 7.65 | 18.2 | 1.2 | -2.9 | -0.8 | 2.53", "7.5 | 11.5 | 40.3 | 2.0 | -4.1 | -1.1 | 2.563", "8.8 | 13.2 | 54.4 | 2.4 | -4.7 | -1.2 | 2.58", "9.4 | 13.9 | 62.2 | 2.6 | -5.0 | -1.2 | 2.589", "9.7 | 14.2 | 66.1 | 2.6 | -4.8 | -1.7 | 2.59"]}, "tests_of_stability_r2SCAN": {"columns": ["strain_percent", "lowest_phonon", "stiffness_of_the_softest_long_wave_GPa"], "rows": ["9.4 | 1.56 THz at q = (0, 0, 1) | 12.5"]}, "path_PBEsol_strain_percent_and_stress_GPa": "0.0 0.01; 1.0 1.58; 2.5 3.97; 5.0 7.71; 7.5 11.6; 8.8 13.4", "path_RPBE_strain_percent_and_stress_GPa": "0.0 0.0; 1.0 1.26; 2.5 3.29; 5.0 6.46; 7.5 9.6; 8.8 11.0; 10.0 12.3; 11.2 13.3", "at_the_highest_stress_r2SCAN": {"space_group": "Immm (71)", "stresses_xx_yy_zz_yz_xz_xy_GPa_tension_positive": [0.01, -0.01, 14.2, 0.0, 0.0, 0.0], "bonds_in_the_cell_with_their_lengths_unstrained_and_here_ang": ["4 Pt–Si: 2.47 to 2.59", "4 Pt–Pt: 2.79 to 2.86", "1 Pt–Pt: 2.98 to 3.01", "4 Pt–Si: 2.47 to 2.40", "1 Pt–Pt: 2.98 to 2.85"], "structure": {"cell_ang": [[1.877, 2.929, -2.163], [-1.877, 2.929, 2.163], [1.877, -2.929, 2.163]], "atoms_ang": ["Pt 1.877 1.503 0.000", "Pt 0.000 1.426 2.163", "Si 0.000 0.000 0.000"]}}, "run_times": ["r²SCAN relaxation of the crystal, in VASP (3 atoms): 499 s on 16 vCPUs (Intel Xeon).", "r²SCAN relaxations along the path, in VASP, 3 runs (3 atoms): 976 to 1,675 s each on 16 vCPUs (AMD EPYC).", "r²SCAN single point at the peak, and a trial of moments, in VASP (3 atoms): 454 s on 16 vCPUs (AMD EPYC).", "r²SCAN phonons and stiffness of the unstrained crystal, in VASP (24 atoms): 3,265 s on 32 vCPUs (AMD EPYC).", "r²SCAN phonons and stiffness of the strained crystal, in VASP (24 atoms): 5,842 s on 32 vCPUs (AMD EPYC).", "PBEsol relaxation of the crystal, in VASP (3 atoms): 87 s on 16 vCPUs (AMD EPYC).", "PBEsol relaxations along the path, in VASP, 2 runs (3 atoms): 267 to 1,322 s each on 16 vCPUs (AMD EPYC).", "RPBE relaxation of the crystal, in VASP (3 atoms): 82 s on 16 vCPUs (AMD EPYC).", "RPBE relaxations along the path, in VASP (3 atoms): 1,168 s on 16 vCPUs (AMD EPYC)."]}